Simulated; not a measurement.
{"property": "segregation of a dopant, solute or vacancy to a planar fault", "host": "AlN", "host_structure": "wurtzite", "fault": "inversion domain boundary of the type IDB* on (1 0 -1 0)", "guest": "O on a site of N, at a charge of +1", "series": ["Guests on sites of N at the inversion domain boundary of the type IDB* on (1 0 -1 0) in wurtzite AlN"], "definition": "A segregation energy is that of the cell with the guest at a site, less that with it at the reference, 9.0 Å from the fault's middle. A negative one means that the fault binds the guest. The two elements change places across the boundary, and one side is shifted by c/2, so that as built no like atoms bond. The cell has a uniform background of opposite charge, and no free carriers. The record is for this charge alone, which needn't be the stable one.", "method": "r²SCAN, with plane waves and PAW, in a fixed periodic cell of 336 sites, in which the faults lie 19 Å apart and the guest 9.3 Å from its images. The learned potential PET-MAD, which knows no charge, relaxed 24 starts, with the guest or its neighbours pushed off each site. r²SCAN relaxed every atom, from each ideal site, shaken and without symmetry. The plane waves faded out smoothly about a cutoff of 540 eV, with Gaussian smearing of 0.01 eV, and energies are taken to zero width. The k-mesh was 2×2×1, shifted off Γ. The DFT code's search for lower electronic states ran on each final structure, and included magnetic ones. HSE06 and PBEsol repeated the main sites as single points on r²SCAN's structures, at 510 and 510 eV. The structures were scaled by 1.002 for PBEsol, which brings the pure host to that functional's own volume. There is no spin–orbit coupling, and no vibration or temperature. Neighbours are listed out to 2.30 Å, or to 1.22 times the nearest one's distance if that is more.", "known_errors": "No segregation energy has been checked against a measurement. Wider or longer cells moved ten guests' energies by 0.003 eV (3%) on average, and at most by 0.019. A search with about three times the starts, and harder shakes, changed one of 32 cases drawn at random by over 0.01 eV: an interstitial H, by 0.08. None of those guests had a lone pair.", "segregation_energy_on_the_site_nearest_the_fault's_middle_eV": {"r2SCAN": -0.133, "HSE06": -0.137, "PBEsol": -0.13}, "agreement": "The methods agree on the sign. They span 0.007, or 5% of their mean size.", "sites": [{"height_ang": -0.94, "segregation_energy_eV": {"r2SCAN": -0.133, "HSE06": -0.137, "PBEsol": -0.13}, "r2SCAN": {"without_the_guest": {"neighbours_ang": "2 Al at 1.871, 1 Al at 1.883, 1 Al at 1.921", "bader_charge_e": -2.5}, "neighbours_ang": "2 Al at 1.925, 1 Al at 1.945, 1 Al at 2.019", "move_off_the_site_ang": 0.02, "bader_charge_e": -1.79, "gap_on_a_mesh_that_misses_the_band_edges_eV": 4.62}}, {"height_ang": -1.81, "segregation_energy_eV": {"r2SCAN": 0.082, "HSE06": 0.08, "PBEsol": 0.072}, "r2SCAN": {"without_the_guest": {"neighbours_ang": "2 Al at 1.874, 2 Al at 1.892", "bader_charge_e": -2.51}, "neighbours_ang": "2 Al at 1.930, 1 Al at 1.954, 1 Al at 1.975", "move_off_the_site_ang": 0.01, "bader_charge_e": -1.8, "gap_on_a_mesh_that_misses_the_band_edges_eV": 4.57}}, {"height_ang": -3.6, "segregation_energy_eV": {"r2SCAN": -0.034}, "r2SCAN": {"without_the_guest": {"neighbours_ang": "2 Al at 1.887, 2 Al at 1.897", "bader_charge_e": -2.5}, "neighbours_ang": "2 Al at 1.951, 1 Al at 1.964, 1 Al at 1.976", "move_off_the_site_ang": 0.01, "bader_charge_e": -1.8, "gap_on_a_mesh_that_misses_the_band_edges_eV": 4.67}}, {"height_ang": -4.5, "segregation_energy_eV": {"r2SCAN": 0.016}, "r2SCAN": {"without_the_guest": {"neighbours_ang": "3 Al at 1.888, 1 Al at 1.901", "bader_charge_e": -2.5}, "neighbours_ang": "2 Al at 1.950, 1 Al at 1.961, 1 Al at 1.973", "move_off_the_site_ang": 0.01, "bader_charge_e": -1.8, "gap_on_a_mesh_that_misses_the_band_edges_eV": 4.66}}, {"height_ang": -7.19, "segregation_energy_eV": {"r2SCAN": 0.003}, "r2SCAN": {"without_the_guest": {"neighbours_ang": "3 Al at 1.888, 1 Al at 1.900", "bader_charge_e": -2.5}, "neighbours_ang": "2 Al at 1.953, 1 Al at 1.959, 1 Al at 1.970", "move_off_the_site_ang": 0.0, "bader_charge_e": -1.8, "gap_on_a_mesh_that_misses_the_band_edges_eV": 4.74}}, {"height_ang": 8.98, "role": "the reference", "stands_at_eV": 0.0, "r2SCAN": {"without_the_guest": {"neighbours_ang": "3 Al at 1.888, 1 Al at 1.900", "bader_charge_e": -2.5}, "neighbours_ang": "2 Al at 1.954, 1 Al at 1.959, 1 Al at 1.969", "move_off_the_site_ang": 0.0, "bader_charge_e": -1.8, "gap_on_a_mesh_that_misses_the_band_edges_eV": 4.75}}], "clean_fault_r2SCAN": {"energy_mJ_per_m2": 245, "expansion_along_the_normal_ang": 0.029, "volume_for_each_site_ang3": 10.42}, "perfect_crystal_r2SCAN": {"space_group": "P6_3mc (186)", "unstrained_cell_to_which_the_indices_refer": {"a_ang": 3.107, "b_ang": 3.107, "c_ang": 4.979, "alpha": 90.0, "beta": 90.0, "gamma": 120.0}, "bulk_modulus_at_fixed_shape_and_sites_GPa": 211, "unstrained_gap_eV": 4.91}, "structures_r2SCAN": {"about": "The atoms are those nearest the guest, in Å from it, with z along the fault's normal.", "cell_ang": [[9.321, 0.0, 0.0], [0.0, 9.958, 0.0], [0.0, 0.0, 37.73]], "at_a_height_of_-0.94_ang": ["O 0.000 0.000 0.000", "Al -1.596 -0.613 -0.884", "Al 1.596 -0.613 -0.884", "Al 0.000 0.095 1.943", "Al 0.000 2.019 0.017", "N 0.000 1.976 1.865", "N -1.537 -2.478 -0.852", "N 1.537 -2.478 -0.852", "N -1.553 2.472 -0.862", "N 1.553 2.472 -0.862", "N -1.542 -0.006 -2.641", "N 1.542 -0.006 -2.641", "N 3.095 -0.015 0.015", "N -3.095 -0.015 0.015", "Al 0.000 -3.119 0.004", "N -1.549 -0.511 2.738", "N 1.549 -0.511 2.738"], "at_the_reference": ["O 0.000 0.000 0.000", "Al 1.605 0.617 0.927", "Al -1.605 0.617 0.927", "Al 0.000 0.618 -1.859", "Al 0.000 -1.969 -0.001", "N 0.000 -2.460 -1.788", "N 1.550 -2.459 0.893", "N -1.550 -2.459 0.893", "N 0.000 2.487 -1.776", "N 1.541 2.487 0.887", "N -1.541 2.487 0.887", "N 1.542 0.007 2.676", "N -1.542 0.007 2.676", "N 1.550 0.007 -2.672", "N -1.550 0.007 -2.672", "N 3.096 0.009 -0.006", "N -3.096 0.009 -0.006", "Al 0.000 3.117 -0.001"]}, "run_times": ["r²SCAN relaxation of the perfect crystal, in the DFT code (4 atoms): 10 s on 8 vCPUs (AMD EPYC).", "a search of a boundary's structures on the learned potential PET-MAD (56 atoms): 50 s on 16 vCPUs (AMD EPYC).", "r²SCAN relaxation of a fault, with single points of it and of the perfect crystal, in the DFT code (56 atoms): 285 s on 16 vCPUs (AMD EPYC).", "a search of a guest's sites and forms on the learned potential PET-MAD (336 atoms): 188 s on 16 vCPUs (AMD EPYC).", "r²SCAN runs of the wide cell without a guest, in the DFT code, 2 runs (336 atoms): 57 to 100 s each on 16 vCPUs (AMD EPYC, Intel Xeon).", "r²SCAN relaxation and single point of a guest at one site, in the DFT code, 6 runs (336 atoms): 421 to 1,104 s each on 16 vCPUs (AMD EPYC, Intel Xeon).", "HSE06 single points on r²SCAN's structures, in the DFT code (336 atoms): 81 s on one H100.", "PBEsol search for the perfect crystal's volume, in the DFT code (4 atoms): 4 s on 8 vCPUs (AMD EPYC).", "PBEsol single points on r²SCAN's structures, in the DFT code, 3 runs (336 atoms): 179 to 409 s each on 16 vCPUs (AMD EPYC, Intel Xeon)."]}